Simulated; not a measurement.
{"title": "Ordered monolayers of R–PO(OH)₂ (R = phenyl) on bare Al(111)", "method": "Plane-wave PAW DFT in VASP 6.6.1, at 0 K with no vibrations. rev-vdW-DF2 relaxed the structures, and r²SCAN+rVV10, optB88-vdW and BEEF-vdW are single points on those. The three vdW-DFs use VASP's recommended PAW datasets at 500 eV, and r²SCAN+rVV10 harder ones at 600 eV. The single points have real-space projectors, a dipole correction and on a metal a finer mesh of k-points than the relaxations. Smearing is Gaussian, of 0.15 eV on a metal and otherwise 0.03, and energies are extrapolated to none. At each density, rigid molecules with extended chains were packed from random starts, the learned potential PET-MAD-S with D3 relaxed and varied the best of those, and DFT relaxed the lowest few. The free molecule is the lowest of up to four conformers, with its chain extended. A second search on the potential began from the lowest arrangements of the heads and their protons that it had found with ethyl tails.", "known_errors": "This kind of calculation missed our marks against measured monolayers, each of which was compared at its measured density, or else at the one with the lowest energy per molecule. For 33 layers the change of work function was off by 0.5 to 0.6 eV (69 to 87%, by the functional), mostly too negative, which is about as poor as guessing one value. Only 8 of those were measured from a clean face, and there rev-vdW-DF2 was off by 0.4 eV (56%). The tilts of 22 were off by 23° (109%), mostly too large. The thicknesses of 13 were off by 18%, and the densities of 18 by 19%, both mostly too small. The energies are unchecked. A second, harder search of 55 random layers found a packing over 0.1 eV lower for 3 of them, by up to 0.3 eV (16%). It moved their changes of work function, which depend strongly on the packing, by about 0.14 eV (12%) on average, and by up to 1.6 eV. Finer k-points moved 16 layers' energies by at most 0.02 eV (0.3% on average). The layer is a perfect crystal with at most three molecules in its cell, on a flat face. So small a cell can space the heads unevenly, which overstates a layer's crowding. A real layer has disordered chains, domains and pinholes, and may rebuild the face, as thiolates do on Cu, Ag and Au by binding adatoms. The search started from the stated form of the head, with acidic protons free to move, so another form may be lower. No barrier to forming the layer, or to its falling apart, was calculated. The energies leave out the entropy that a gas loses on binding, and any solvent, so they don't by themselves say which density forms. ", "face": {"name": "bare Al(111)", "made": "The slab was cut from the bulk crystal, with 4 atomic layers. The lowest 2 are held at the bulk's places. It keeps the lattice constants of r²SCAN+rVV10, and was relaxed again in each layer's own cell.", "known_error": "This slab is thin: in single points with six more planes, three layers bound 0.05 to 0.14 eV (3 to 4%) more weakly, and their changes of work function were up to 0.1 eV (8%) more negative."}, "molecule": {"formula": "C₆H₇O₃P", "smiles": "OP(=O)(O)c1ccccc1", "R": "phenyl"}, "equation": "R–PO(OH)₂ → RPO₃H* + ½ H₂", "notation": "* marks what is on the face, and a negative energy is downhill from the clean face and the gas. A tilt is from the face's normal, and the thickness runs from the clean face's highest atom to each molecule's highest, both other than H, and is averaged over the cell's molecules. The change of work function is that of the vacuum level over the face, against that under the slab.", "layers": [{"molecules_per_nm²": 4.84, "area_per_molecule_Å²": 20.7, "molecules_in_the_cell": 2, "k_points": "5×8", "energy_of_the_equation_per_molecule_eV": {"rev-vdW-DF2": -2.78, "r²SCAN+rVV10": -2.82, "optB88-vdW": -3.09, "BEEF-vdW": -2.26}, "energy_per_area_in_rev-vdW-DF2_eV_per_nm²": -13.4, "change_of_work_function_eV": {"rev-vdW-DF2": -1.99, "r²SCAN+rVV10": -2.16, "optB88-vdW": -1.95, "BEEF-vdW": -1.95}, "work_function_of_the_clean_slab_eV": {"rev-vdW-DF2": 4.26, "r²SCAN+rVV10": 4.17, "optB88-vdW": 4.23, "BEEF-vdW": 4.29}, "tilt_of_each_tail_degrees": [15, 15], "thickness_Å": 7.2, "each_molecule's_bonds_to_the_face_Å": ["O–Al 1.92, O–Al 2.01", "O–Al 1.92, O–Al 2.01"], "packings_relaxed_with_the_potential": 239, "DFT's_other_packings_above_it_eV_per_molecule": [0.09, 0.11, 0.16]}, {"molecules_per_nm²": 4.15, "area_per_molecule_Å²": 24.1, "molecules_in_the_cell": 2, "k_points": "4×9", "energy_of_the_equation_per_molecule_eV": {"rev-vdW-DF2": -2.8, "r²SCAN+rVV10": -2.83, "optB88-vdW": -3.11, "BEEF-vdW": -2.42}, "energy_per_area_in_rev-vdW-DF2_eV_per_nm²": -11.6, "change_of_work_function_eV": {"rev-vdW-DF2": -1.91, "r²SCAN+rVV10": -2.06, "optB88-vdW": -1.87, "BEEF-vdW": -1.84}, "work_function_of_the_clean_slab_eV": {"rev-vdW-DF2": 4.23, "r²SCAN+rVV10": 4.15, "optB88-vdW": 4.21, "BEEF-vdW": 4.27}, "tilt_of_each_tail_degrees": [19, 34], "thickness_Å": 7.0, "each_molecule's_bonds_to_the_face_Å": ["O–Al 1.91, O–Al 2.00", "O–Al 1.90, O–Al 1.97"], "packings_relaxed_with_the_potential": 239, "DFT's_other_packings_above_it_eV_per_molecule": [0.04, 0.17]}, {"molecules_per_nm²": 3.63, "area_per_molecule_Å²": 27.6, "molecules_in_the_cell": 1, "k_points": "7×8", "energy_of_the_equation_per_molecule_eV": {"rev-vdW-DF2": -2.85, "r²SCAN+rVV10": -2.85, "optB88-vdW": -3.14, "BEEF-vdW": -2.56}, "energy_per_area_in_rev-vdW-DF2_eV_per_nm²": -10.3, "change_of_work_function_eV": {"rev-vdW-DF2": -1.77, "r²SCAN+rVV10": -1.89, "optB88-vdW": -1.73, "BEEF-vdW": -1.69}, "work_function_of_the_clean_slab_eV": {"rev-vdW-DF2": 4.25, "r²SCAN+rVV10": 4.17, "optB88-vdW": 4.23, "BEEF-vdW": 4.29}, "tilt_of_each_tail_degrees": [36], "thickness_Å": 6.8, "each_molecule's_bonds_to_the_face_Å": ["O–Al 1.90, O–Al 1.97"], "packings_relaxed_with_the_potential": 198, "DFT's_other_packings_above_it_eV_per_molecule": [0.14]}], "between_the_densities": {"molecules_per_nm²_with_the_lowest_energy_per_molecule": {"rev-vdW-DF2": 3.63, "r²SCAN+rVV10": 3.63, "optB88-vdW": 3.63, "BEEF-vdW": 3.63}, "one_density_is_within_0.05_eV_of_the_lowest_in_every_method": true, "energy_of_each_added_molecule_eV": {"from 3.63 to 4.15 per nm²": {"rev-vdW-DF2": -2.5, "r²SCAN+rVV10": -2.7, "optB88-vdW": -2.9, "BEEF-vdW": -1.5}, "from 4.15 to 4.84 per nm²": {"rev-vdW-DF2": -2.7, "r²SCAN+rVV10": -2.8, "optB88-vdW": -3.0, "BEEF-vdW": -1.3}}, "note": "An added molecule's energy is a small difference between two layers, which magnifies their errors several times."}, "structure_of_one_layer": {"molecules_per_nm²": 4.15, "cell_Å": [[-9.871, -2.442, 0.0], [0.0, -4.885, 0.0], [0.0, 0.0, 36.0]], "atoms_Å": ["Al -2.82 -3.26 1.00 held", "Al -1.41 -4.07 3.30 held", "Al -0.03 -0.03 5.58", "Al -8.44 -3.34 7.82", "Al 0.00 -3.26 1.00 held", "Al -8.46 -6.51 3.30 held", "Al -7.00 -2.42 5.65", "Al -5.66 -3.32 8.26", "Al -1.41 -0.81 1.00 held", "Al 0.00 -1.63 3.30 held", "Al -8.44 -4.92 5.58", "Al -7.14 -5.75 8.35", "Al -7.05 -5.70 1.00 held", "Al -5.64 -1.63 3.30 held", "Al -4.24 -2.48 5.63", "Al -2.85 -3.30 8.23", "Al -8.46 -3.26 1.00 held", "Al -7.05 -4.07 3.30 held", "Al -5.67 -4.87 5.64", "Al -4.27 -5.71 7.87", "Al -5.64 -3.26 1.00 held", "Al -4.23 -4.07 3.30 held", "Al -2.81 -4.87 5.63", "Al -1.36 -0.83 8.14", "Al -4.23 -5.70 1.00 held", "Al -2.82 -1.63 3.30 held", "Al -1.46 -2.42 5.64", "Al -0.02 -3.32 7.83", "O -7.23 -1.08 10.34", "P -6.75 -2.40 10.98", "O -5.71 -3.17 10.16", "O -8.02 -3.35 11.21", "C -6.10 -2.10 12.63", "C -6.61 -1.07 13.43", "C -6.17 -0.94 14.75", "C -5.22 -1.82 15.26", "C -4.70 -2.83 14.45", "C -5.14 -2.98 13.14", "H -7.85 -4.29 10.93", "H -7.35 -0.37 13.03", "H -6.57 -0.13 15.37", "H -4.87 -1.71 16.29", "H -3.94 -3.52 14.85", "H -4.74 -3.78 12.51", "O -1.24 -1.07 10.02", "P -2.25 -1.83 10.89", "O -2.80 -3.09 10.19", "O -3.41 -0.81 11.30", "C -1.48 -2.38 12.41", "C -1.72 -1.74 13.63", "C -1.08 -2.19 14.79", "C -0.21 -3.27 14.73", "C 0.03 -3.92 13.51", "C -0.60 -3.47 12.35", "H -3.27 0.10 10.92", "H -2.41 -0.89 13.68", "H -1.27 -1.68 15.74", "H 0.30 -3.63 15.63", "H 0.70 -4.78 13.45", "H -0.42 -3.99 11.40"]}, "run_times": ["rev-vdW-DF2 relaxation of a molecule in VASP, with the learned potential PET-MAD-S choosing the steps, 2 runs (17 atoms): 363 to 450 s each on 32 vCPUs (AMD EPYC, Intel Xeon).", "single points of a molecule in VASP, in rev-vdW-DF2, optB88-vdW, BEEF-vdW (17 atoms): 207 s on 32 vCPUs (Intel Xeon).", "single points of a molecule in VASP, in r²SCAN+rVV10 (17 atoms): 248 s on 32 vCPUs (AMD EPYC).", "rev-vdW-DF2 relaxation of a molecule in VASP, with the learned potential PET-MAD-S choosing the steps (2 atoms): 160 s on 8 vCPUs (AMD EPYC).", "single points of a molecule in VASP, in rev-vdW-DF2, optB88-vdW, BEEF-vdW (2 atoms): 206 s on 8 vCPUs (AMD EPYC).", "single points of a molecule in VASP, in r²SCAN+rVV10 (2 atoms): 183 s on 8 vCPUs (AMD EPYC).", "search over packings with the learned potential PET-MAD-S and D3, 12 runs (48 to 60 atoms): 184 to 551 s each on 32 vCPUs (AMD EPYC, Intel Xeon).", "rev-vdW-DF2 relaxation in VASP, with the learned potential PET-MAD-S choosing the steps, 8 runs (56 to 60 atoms): 697 to 1,323 s each on 32 vCPUs (AMD EPYC, Intel Xeon).", "rev-vdW-DF2 relaxation in VASP, with the learned potential PET-MAD-S choosing the steps, 12 runs (16 to 32 atoms): 227 to 1,222 s each on 16 vCPUs (AMD EPYC, Intel Xeon).", "single points in VASP, in rev-vdW-DF2, optB88-vdW, BEEF-vdW, 4 runs (56 to 60 atoms): 1,198 to 1,956 s each on 32 vCPUs (AMD EPYC, Intel Xeon).", "single points in VASP, in rev-vdW-DF2, optB88-vdW, BEEF-vdW, 6 runs (16 to 32 atoms): 394 to 1,048 s each on 16 vCPUs (AMD EPYC, Intel Xeon).", "single points in VASP, in r²SCAN+rVV10, 6 runs (16 to 60 atoms): 643 to 1,820 s each on 32 vCPUs (AMD EPYC, Intel Xeon).", "single points in VASP, in rev-vdW-DF2, with spin, 2 runs (56 to 60 atoms): 530 to 604 s each on 32 vCPUs (AMD EPYC, Intel Xeon).", "search over packings with the learned potential PET-MAD-S and D3, 6 runs (28 to 32 atoms): 154 to 323 s each on 16 vCPUs (AMD EPYC).", "single points in VASP, in rev-vdW-DF2, with spin (32 atoms): 369 s on 16 vCPUs (AMD EPYC)."]}